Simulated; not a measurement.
{"series": "Core-level shifts of B in wurtzite GaN", "what_changes": "its site, its partner and the charge", "about": "These values are gathered from the members' own records, and the series may have further members that aren't given here. A pair of members is compared in the methods that have both. The methods disagree on it if two put it in opposite orders, each by more than any stated margin, and it's otherwise too close to tell if one is within that margin. Signs are counted likewise. A percentage is null where the mean size is within the margin. Agreement between methods doesn't show that they're right.", "quantities": [{"quantity": "its B 1s shift, against the line of B_Ga(0) in the same crystal, in eV", "methods_and_checks": ["Each is a ΔSCF shift in VASP, with a whole core hole, on r²SCAN's structure in a cell of 156 sites, and is positive for a higher binding energy. A small v is a vacancy. This method missed its lab check: r²SCAN's shifts of hosts' atoms were a mean 56% off those measured for the same bonds at surfaces, at interfaces and in films, mostly too large at charged defects and too small at neutral ones, and its shifts of guests were 89% off. That of Si–H in silicon had the wrong sign, and no metal's line was checked. In our test on one pair of gas molecules, the frozen core of this PAW file for B made the B 1s shift 7% larger than all-electron ΔSCF's in PySCF."], "members": [{"member": "As_N–B_Ga(+2)", "note": "The B has 3 N at 1.53 to 1.55 Å and 1 As at 2.16 Å.", "r²SCAN": 0.47, "HSE06": 0.55, "PBEsol": 0.39}, {"member": "As_N–B_Ga(0)", "note": "The B has 3 N at 1.63 to 1.65 Å and 1 As at 2.02 Å.", "r²SCAN": -0.79, "HSE06": -0.81, "PBEsol": -0.75}, {"member": "B_Ga–Be_i(+2)", "note": "The B has 3 N at 1.45 to 1.55 Å and 1 Be at 1.89 Å.", "r²SCAN": 0.91, "HSE06": 1.01, "PBEsol": 0.82}, {"member": "B_Ga–Be_i(0)", "note": "The B has 3 N at 1.44 to 1.52 Å and 1 Be at 2.00 Å. With the hole the far atoms feel only part of the charge that they do of a hole in the perfect crystal (69% in PBEsol). So some charge may have fallen towards that hole, or another final state may lie close by, and this shift is less sure.", "r²SCAN": -1.11, "HSE06": -1.07, "PBEsol": -1.14}, {"member": "B_Ga–Ca_Ga(-1)", "note": "The B has 3 N at 1.46 to 1.56 Å.", "r²SCAN": -0.74, "HSE06": -0.67, "PBEsol": -0.8}, {"member": "B_Ga–Cd_Ga(-1)", "note": "The B has 4 N at 1.57 to 1.71 Å.", "r²SCAN": -0.54, "HSE06": -0.54, "PBEsol": -0.53}, {"member": "B_Ga–F_N(+2)", "note": "The B has 3 N at 1.52 to 1.53 Å.", "r²SCAN": 0.69, "HSE06": 0.76, "PBEsol": 0.59}, {"member": "B_Ga–F_N(0)", "note": "The B has 1 F at 1.44 Å and 3 N at 1.61 Å.", "r²SCAN": 0.37, "HSE06": 0.33, "PBEsol": 0.3}, {"member": "B_Ga–F_i(-1)", "note": "The B has 1 F at 1.37 Å and 3 N at 1.63 Å.", "r²SCAN": -0.1, "HSE06": -0.16, "PBEsol": -0.17}, {"member": "B_Ga–Ga_i(+1)", "note": "The B has 1 N at 1.27 Å and 4 Ga at 1.93 to 2.46 Å. Its name describes it poorly: the added Ga has taken B's site, and the B is an interstitial that shares a site of N.", "r²SCAN": -1.1, "HSE06": -0.97, "PBEsol": -1.01}, {"member": "B_Ga–H_i(+1)", "note": "The B has 3 N at 1.52 Å.", "r²SCAN": 0.34, "HSE06": 0.43, "PBEsol": 0.25}, {"member": "B_Ga–In_Ga(0)", "note": "The B has 4 N at 1.62 to 1.69 Å.", "r²SCAN": -0.05, "HSE06": -0.05, "PBEsol": -0.05}, {"member": "B_Ga–Li_Ga(-2)", "note": "The B has 4 N at 1.55 to 1.71 Å.", "r²SCAN": -1.0, "HSE06": -1.01, "PBEsol": -0.99}, {"member": "B_Ga–Li_i(+1)", "note": "The B has 4 N at 1.58 to 1.78 Å and 1 Li at 2.11 Å.", "r²SCAN": 0.58, "HSE06": 0.61, "PBEsol": 0.57}, {"member": "B_Ga–Mg_Ga(-1)", "note": "The B has 4 N at 1.59 to 1.70 Å.", "r²SCAN": -0.5, "HSE06": -0.51, "PBEsol": -0.5}, {"member": "B_Ga–N_i(+3)", "note": "The B has 3 N at 1.45 to 1.47 Å.", "r²SCAN": 0.91, "HSE06": 1.05, "PBEsol": 0.73}, {"member": "B_Ga–N_i(-1)", "note": "The B has 4 N at 1.44 to 1.70 Å.", "r²SCAN": -1.5, "HSE06": -1.53, "PBEsol": -1.46}, {"member": "B_Ga–O_N(+1)", "note": "The B has 3 N at 1.53 to 1.54 Å.", "r²SCAN": 0.44, "HSE06": 0.51, "PBEsol": 0.35}, {"member": "B_Ga–P_N(0)", "note": "The B has 3 N at 1.64 to 1.65 Å and 1 P at 1.96 Å.", "r²SCAN": -0.73, "HSE06": -0.75, "PBEsol": -0.7}, {"member": "B_Ga–S_N(+1)", "note": "The B has 3 N at 1.59 to 1.60 Å and 1 S at 2.08 Å.", "r²SCAN": 0.49, "HSE06": 0.53, "PBEsol": 0.45}, {"member": "B_Ga–Sc_Ga(0)", "note": "The B has 4 N at 1.61 to 1.74 Å.", "r²SCAN": -0.07, "HSE06": -0.06, "PBEsol": -0.07}, {"member": "B_Ga–Sn_Ga(+1)", "note": "The B has 4 N at 1.63 to 1.69 Å.", "r²SCAN": 0.45, "HSE06": 0.46, "PBEsol": 0.44}, {"member": "B_Ga–Zn_Ga(-1)", "note": "The B has 4 N at 1.59 to 1.70 Å.", "r²SCAN": -0.52, "HSE06": -0.52, "PBEsol": -0.51}, {"member": "B_Ga–v_Ga(-3)", "note": "The B has 4 N at 1.50 to 1.72 Å.", "r²SCAN": -1.48, "HSE06": -1.49, "PBEsol": -1.46}, {"member": "B_Ga–v_N(+1)", "note": "The B has 3 N at 1.53 Å.", "r²SCAN": 0.37, "HSE06": 0.45, "PBEsol": 0.26}, {"member": "B_Ga–v_N(+3)", "note": "The B has 3 N at 1.52 to 1.53 Å.", "r²SCAN": 0.92, "HSE06": 1.01, "PBEsol": 0.83}], "agreement": {"margin": 0.1, "all methods": {"on_each_member's_sign": {"agree": 23, "disagree": 0, "too_close_to_tell": 3}, "on_each_pair's_order": {"agree": 286, "disagree": 0, "too_close_to_tell": 39}}, "HSE06 against r²SCAN": {"on_each_member's_sign": {"agree": 23, "disagree": 0, "too_close_to_tell": 3}, "on_each_pair's_order": {"agree": 287, "disagree": 0, "too_close_to_tell": 38}, "mean_difference": 0.0327, "mean_absolute_difference_as_percent_of_the_mean_size": 7.3, "mean_absolute_difference_in_changes_between_members_as_percent_of_their_mean_size": 7.1}, "PBEsol against r²SCAN": {"on_each_member's_sign": {"agree": 23, "disagree": 0, "too_close_to_tell": 3}, "on_each_pair's_order": {"agree": 292, "disagree": 0, "too_close_to_tell": 33}, "mean_difference": -0.0335, "mean_absolute_difference_as_percent_of_the_mean_size": 8.0, "mean_absolute_difference_in_changes_between_members_as_percent_of_their_mean_size": 7.9}}}]}